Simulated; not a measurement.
{"series": "Adsorption of PH3 on α-Al₂O₃(0001)", "what_changes": "how the surface is ended", "about": "These values are gathered from the members' own records, and the series may have further members that aren't given here. A pair of members is compared in the methods that have both. The methods disagree on it if two put it in opposite orders, each by more than any stated margin, and it's otherwise too close to tell if one is within that margin. Signs are counted likewise. A percentage is null where the mean size is within the margin. Agreement between methods doesn't show that they're right.", "quantities": [{"quantity": "adsorption energy, in eV", "methods_and_checks": ["Plane-wave PAW DFT, with one adsorbate in a periodic slab's cell. A learned potential proposed the poses, r²SCAN+rVV10 relaxed the best, and the other functionals took its lowest structure, which they relaxed again on metals and left as it was elsewhere, so another form may be lower in them. Each value is for the lowest structure found in which the adsorbate stays whole, counted from the clean slab and the free adsorbate, and is negative for binding. A member that reacted in every start, or in effect in its lowest structure, is missing. Reactions weren't searched for and no barrier was calculated, so a member with no remark on a lower product may be only metastable too. Members can also differ in their cell, as each one's coverage shows, and unlike surfaces in their slab's thickness and in how fully they're ended."], "members": [{"member": "bare α-Al₂O₃(0001)", "note": "0.7 per nm²; P bonded to the surface's Al at 2.47 Å; its class is unchecked against measurements", "r²SCAN+rVV10": -0.96, "rev-vdW-DF2": -0.87, "RPBE-D3": -0.86, "HSE06-D3": -1.07, "ωB97M-V": -0.89}, {"member": "chlorinated α-Al₂O₃(0001), with 5.1 terminal Cl and 5.1 bridging OH per nm²", "note": "0.7 per nm²; no bond to the surface; its class is unchecked against measurements", "r²SCAN+rVV10": -0.43, "rev-vdW-DF2": -0.37, "RPBE-D3": -0.33, "HSE06-D3": -0.51, "ωB97M-V": -0.42}, {"member": "fluorinated α-Al₂O₃(0001), with 15.3 bridging F per nm²", "note": "0.7 per nm²; no bond to the surface; its class is unchecked against measurements", "r²SCAN+rVV10": -0.15, "rev-vdW-DF2": -0.14, "RPBE-D3": -0.16, "HSE06-D3": -0.21, "ωB97M-V": -0.16}, {"member": "fluorinated α-Al₂O₃(0001), with 5.1 terminal F and 5.1 bridging F per nm²", "note": "0.7 per nm²; P bonded to the surface's Al at 2.53 Å; its class is unchecked against measurements", "r²SCAN+rVV10": -0.75, "rev-vdW-DF2": -0.63, "RPBE-D3": -0.6, "HSE06-D3": -0.78, "ωB97M-V": -0.69}, {"member": "hydroxylated α-Al₂O₃(0001), with 15.3 bridging OH per nm²", "note": "0.7 per nm²; no bond to the surface; its class is unchecked against measurements", "r²SCAN+rVV10": -0.32, "rev-vdW-DF2": -0.3, "RPBE-D3": -0.33, "HSE06-D3": -0.38, "ωB97M-V": -0.33}, {"member": "hydroxylated α-Al₂O₃(0001), with 5.1 terminal OH and 5.1 bridging OH per nm²", "note": "0.7 per nm²; no bond to the surface; its class is unchecked against measurements", "r²SCAN+rVV10": -0.42, "rev-vdW-DF2": -0.34, "RPBE-D3": -0.34, "HSE06-D3": -0.47, "ωB97M-V": -0.38}], "agreement": {"margin": 0.05, "all methods": {"on_each_member's_sign": {"agree": 6, "disagree": 0}, "on_each_pair's_order": {"agree": 12, "disagree": 0, "too_close_to_tell": 3}}, "rev-vdW-DF2 against r²SCAN+rVV10": {"on_each_member's_sign": {"agree": 6, "disagree": 0}, "on_each_pair's_order": {"agree": 13, "disagree": 0, "too_close_to_tell": 2}, "mean_difference": 0.0633, "mean_absolute_difference_as_percent_of_the_mean_size": 12.5, "mean_absolute_difference_in_changes_between_members_as_percent_of_their_mean_size": 14.6}, "RPBE-D3 against r²SCAN+rVV10": {"on_each_member's_sign": {"agree": 6, "disagree": 0}, "on_each_pair's_order": {"agree": 12, "disagree": 0, "too_close_to_tell": 3}, "mean_difference": 0.0683, "mean_absolute_difference_as_percent_of_the_mean_size": 14.9, "mean_absolute_difference_in_changes_between_members_as_percent_of_their_mean_size": 21.5}, "HSE06-D3 against r²SCAN+rVV10": {"on_each_member's_sign": {"agree": 6, "disagree": 0}, "on_each_pair's_order": {"agree": 14, "disagree": 0, "too_close_to_tell": 1}, "mean_difference": -0.065, "mean_absolute_difference_as_percent_of_the_mean_size": 12.9, "mean_absolute_difference_in_changes_between_members_as_percent_of_their_mean_size": 9.2}, "ωB97M-V against r²SCAN+rVV10": {"on_each_member's_sign": {"agree": 6, "disagree": 0}, "on_each_pair's_order": {"agree": 13, "disagree": 0, "too_close_to_tell": 2}, "mean_difference": 0.0267, "mean_absolute_difference_as_percent_of_the_mean_size": 6.6, "mean_absolute_difference_in_changes_between_members_as_percent_of_their_mean_size": 12.0}}}]}